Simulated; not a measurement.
{"material": "R-3m RbNdS₂(0001) on P-62m CaP(10-10)", "family": "junctions of semiconductors and insulators", "design": {"substrate": "CaP", "film": "RbNdS2", "fit": 1}, "method": "One abrupt interface between two stoichiometric slabs in vacuum, at 0 K, with the film strained to the substrate. Indices are on the axes of each space group's standard setting. Each crystal was relaxed beforehand in r²SCAN+rVV10 in VASP. The learned potential PET-MAD ranked its faces and endings, and with D3 chose the arrangement, and but for magnetic metals and some other magnets set the film's thinning and inner displacements and each slab's far face, which DFT holds as they are. r²SCAN+rVV10 in our DFT code (PAW, 480 eV, dipole correction) relaxed up to 6 Å on each side of the interface, and the same atoms of each slab alone, for up to three pairs of endings. The values are those of the pair with the highest work of separation less the cost of its two cuts, which is the potential's less what the bare slabs gain in DFT. Band edges are those of the unstrained bulk crystals in HSE06, plus any spin–orbit shift from r²SCAN in VASP, lined up by the atoms' potentials in each slab's middle, and followed to the interface along any field there.", "check_against_measurements": {"summary": "The valence offsets were compared with published measurements on 103 pairs, whatever face was measured, and the conduction offsets on 40, many of them derived from measured gaps. They were 0.91 and 0.93 eV off (root mean square). Half of the valence offsets were within 0.38 eV, but 19 missed by over 1 eV, and the worst by 3.9 eV. Sorted afterwards, those with a face that is said to be made neutral by a partly filled plane, or with a warning of a field, did no better than predicting no change, and those with a gap of over 6 eV were about 1.2 eV off. The work and the dipole are unchecked. About a fifth of the library was added after this comparison: most of its magnets, ordered alloys and semimetals, every crystal of over 24 atoms, and those with Pr, Nd or a noble gas.", "properties": {"valence offset": {"bar": "missed, with a mean error in a change of 0.92 eV, against a bar of 0.35 and 1.76 for predicting no change", "least_change_taken_as_resolved": "0.95 eV"}, "conduction offset": {"bar": "missed, with a mean error in a change of 0.70 eV, against a bar of 0.35 and 1.42 for predicting no change", "least_change_taken_as_resolved": "0.95 eV"}}}, "warnings": ["The 4f electrons of Nd are held in the core, as for a trivalent atom, by pslibrary's PAW files with an added f projector that was set by agreement with VASP.", "In real RbNdS₂, 4f levels can lie inside this gap, which may then be narrower, and neither code has them.", "Nothing tests how far the two crystals would react in time, or whether this interface could be grown. Other faces, endings or oxygen contents can give very different values."], "caution": "Some of these results are doubtful; see the notes after them.", "substrate": {"formula": "CaP", "space_group": "P-62m", "lattice_lengths_A": [7.626, 7.626, 5.704], "face": "(10-10)", "cells_in_the_ending": 1, "outer_planes_before_relaxing": "CaP₂, Ca at 0.3 Å, Ca₂P₂ at 2.4 Å", "on_the_relaxed_bare_face": "each element's outermost atom lies at a depth of 0.0 Å for Ca and 0.0 Å for P", "hse06_gap_eV": 1.03, "r2scan_rvv10_gap_without_spin_orbit_coupling_eV": 0.59, "spin_orbit_coupling_included": false, "bare_ionisation_energy_eV": 3.34, "bare_electron_affinity_eV": 2.31}, "film": {"formula": "RbNdS2", "space_group": "R-3m", "lattice_lengths_A": [4.196, 4.196, 22.913], "face": "(0001)", "cells_in_the_ending": 2, "outer_planes_before_relaxing": "Rb, S₂ at 2.3 Å", "on_the_relaxed_bare_face": "each element's outermost atom lies at a depth of 0.0 Å for Rb, 1.9 Å for S and 3.3 Å for Nd", "note": "The lattice lengths are the unstrained crystal's, and the bare levels the strained film's.", "hse06_gap_eV": 3.08, "r2scan_rvv10_gap_without_spin_orbit_coupling_eV": 2.53, "spin_orbit_coupling_included": true, "bare_ionisation_energy_eV": 2.79, "bare_electron_affinity_eV": -0.29}, "fit": "8 cells of RbNdS₂(0001) on 3 of CaP(10-10), with [1-100] along [1-210], in 130.5 Å² and 240 atoms; the film is strained by +4.9% and +2.0% in the plane and −3.0% along its normal", "values": {"valence_offset_eV": 0.01, "conduction_offset_eV": 2.06, "work_of_separation_J_per_m2": 0.37, "shortest_distance_across_A": 3.26, "interface_dipole_eV": -0.54, "alignment": "between types I and II, as the two valence edges are nearly level"}, "standard_errors": {}, "definitions": {"valence_offset_eV": "The film's valence edge less the substrate's.", "conduction_offset_eV": "The film's conduction edge less the substrate's.", "work_of_separation_J_per_m2": "The energy to part the interface into two relaxed slabs, with the film still strained.", "shortest_distance_across_A": "The shortest distance between an atom of the substrate and one of the film.", "interface_dipole_eV": "How far joining raises the film's levels against the substrate's, from where a common vacuum level puts them."}, "search": ["the learned potential PET-MAD, with D3's dispersion, relaxed 32 placings, and has a work of separation of 0.43 J/m² for this one", "CaP ends, before relaxing and in one cell of its face, in CaP₂, Ca at 0.3 Å, Ca₂P₂ at 2.4 Å", "RbNdS₂(0001) is made neutral by a partly filled outer plane, and ends, before relaxing and in 2 cells of its face, in Rb, S₂ at 2.3 Å", "the potential has no spin, and was given La in place of Nd"], "other_endings": [], "bonding": "shortest distance across 3.26 Å (Rb–P, the film's atom first); contacts within 1.17 times their covalent radii and 0.7 Å of both atoms' shortest: Rb–P 6.1 per nm² at 3.26–3.82 Å, Rb–Ca 1.5 per nm² at 3.98 Å", "structure": {"cell_A": [[0.0, 7.626, 0.0], [-17.113, 0.0, 0.0], [0.0, 0.0, 64.0]], "symbols": "Ca P P Ca Ca Ca P P Ca P P Ca Ca P P Ca Ca Ca P P Ca P P Ca Ca P P Ca Ca Ca P P Ca P P Ca Ca P P Ca Ca Ca P P Ca P P Ca Ca P P Ca Ca Ca P P Ca P P Ca Ca P P Ca Ca Ca P P Ca P P Ca Ca P P Ca Ca Ca P P Ca P P Ca Ca P P Ca Ca Ca P P Ca P P Ca Ca P P Ca Ca Ca P P Ca P P Ca Ca P P Ca Ca Ca P P Ca P P Ca Ca P P Ca Ca Ca P P Ca P P Ca Ca P P Ca Ca Ca P P Ca P P Ca Rb S S Nd Nd S S Rb Rb S S Nd Nd S S Rb Rb S S Nd Nd S S Rb Rb S S Nd Nd S S Rb Rb S S Nd Nd S S Rb Rb S S Nd Nd S S Rb Rb S S Nd Nd S S Rb Rb S S Nd Nd S S Rb Rb S S Nd Nd S S Rb Rb S S Nd Nd S S Rb Rb S S Nd Nd S S Rb Rb S S Nd Nd S S Rb", "substrate_atoms": 144, "positions_from_the_learned_potential_A": [[-8.56, 5.47, 7.54], [-6.82, 7.57, 7.57], [-10.3, 7.57, 7.57], [-11.41, 2.43, 7.81], [-11.41, 6.14, 9.78], [-8.56, 1.05, 9.71], [-7.43, 3.79, 9.66], [-9.68, 3.79, 9.66], [-11.41, 2.62, 11.77], [-6.85, 0.0, 11.92], [-10.26, 0.0, 11.92], [-8.56, 5.18, 12.08], [-8.56, 1.36, 13.96], [-6.85, 3.81, 14.12], [-10.26, 3.81, 14.12], [-11.41, 6.45, 14.29], [-11.41, 2.35, 16.32], [-8.56, 4.9, 16.32], [-7.44, 7.63, 16.32], [-9.67, 7.63, 16.32], [-11.41, 6.45, 18.36], [-6.85, 3.81, 18.52], [-10.26, 3.81, 18.52], [-8.56, 1.36, 18.68], [-8.56, 5.18, 20.57], [-6.85, 7.63, 20.73], [-10.26, 7.63, 20.73], [-11.41, 2.64, 20.89], [-11.41, 6.16, 22.93], [-8.56, 1.09, 22.93], [-7.44, 3.81, 22.93], [-9.67, 3.81, 22.93], [-11.41, 2.64, 24.96], [-6.85, 0.0, 25.13], [-10.26, 0.0, 25.13], [-8.56, 5.18, 25.29], [-8.55, 1.36, 27.15], [-6.86, 3.81, 27.29], [-10.25, 3.82, 27.3], [-11.41, 6.45, 27.46], [-11.4, 2.35, 29.46], [-8.55, 4.85, 29.51], [-7.42, 7.59, 29.59], [-9.67, 7.62, 29.57], [-11.4, 6.25, 31.35], [-6.82, 3.73, 31.59], [-10.29, 3.75, 31.73], [-8.56, 1.59, 31.74], [-2.85, 5.47, 7.54], [-1.11, 7.57, 7.57], [-4.6, 7.57, 7.57], [-5.7, 2.43, 7.81], [-5.71, 6.14, 9.78], [-2.85, 1.05, 9.71], [-1.73, 3.79, 9.66], [-3.98, 3.79, 9.66], [-5.7, 2.62, 11.77], [-1.15, 0.0, 11.92], [-4.56, 0.0, 11.92], [-2.85, 5.18, 12.08], [-2.85, 1.36, 13.96], [-1.15, 3.81, 14.12], [-4.56, 3.81, 14.12], [-5.7, 6.45, 14.29], [-5.7, 2.35, 16.32], [-2.85, 4.9, 16.32], [-1.73, 7.63, 16.32], [-3.97, 7.63, 16.32], [-5.7, 6.45, 18.36], [-1.15, 3.81, 18.52], [-4.56, 3.81, 18.52], [-2.85, 1.36, 18.68], [-2.85, 5.18, 20.57], [-1.15, 7.63, 20.73], [-4.56, 7.63, 20.73], [-5.7, 2.64, 20.89], [-5.7, 6.16, 22.93], [-2.85, 1.09, 22.93], [-1.73, 3.81, 22.93], [-3.97, 3.81, 22.93], [-5.7, 2.64, 24.96], [-1.15, 0.0, 25.13], [-4.56, 0.0, 25.13], [-2.85, 5.18, 25.29], [-2.85, 1.36, 27.15], [-1.16, 3.82, 27.31], [-4.55, 3.81, 27.29], [-5.7, 6.43, 27.46], [-5.71, 2.31, 29.42], [-2.85, 4.85, 29.51], [-1.73, 7.61, 29.57], [-3.99, 7.59, 29.6], [-5.7, 6.23, 31.42], [-1.12, 3.75, 31.73], [-4.58, 3.72, 31.59], [-2.85, 1.59, 31.74], [-14.26, 5.47, 7.54], [-12.52, 7.57, 7.57], [-16.01, 7.57, 7.57], [-17.11, 2.43, 7.81], [-0.0, 6.14, 9.78], [-14.26, 1.05, 9.71], [-13.13, 3.79, 9.66], [-15.39, 3.79, 9.66], [-17.11, 2.62, 11.77], [-12.56, 0.0, 11.92], [-15.96, 0.0, 11.92], [-14.26, 5.18, 12.08], [-14.26, 1.36, 13.96], [-12.56, 3.81, 14.12], [-15.96, 3.81, 14.12], [0.0, 6.45, 14.29], [0.0, 2.35, 16.32], [-14.26, 4.9, 16.32], [-13.14, 7.63, 16.32], [-15.38, 7.63, 16.32], [0.0, 6.45, 18.36], [-12.56, 3.81, 18.52], [-15.96, 3.81, 18.52], [-14.26, 1.36, 18.68], [-14.26, 5.18, 20.57], [-12.56, 7.63, 20.73], [-15.96, 7.63, 20.73], [0.0, 2.64, 20.89], [0.0, 6.16, 22.93], [-14.26, 1.09, 22.93], [-13.14, 3.81, 22.93], [-15.38, 3.81, 22.93], [0.0, 2.64, 24.96], [-12.56, 0.0, 25.13], [-15.96, 0.0, 25.13], [-14.26, 5.18, 25.29], [-14.26, 1.37, 27.16], [-12.56, 3.82, 27.29], [-15.96, 3.82, 27.29], [-17.11, 6.45, 27.46], [-0.01, 2.35, 29.46], [-14.26, 4.88, 29.48], [-13.13, 0.01, 29.59], [-15.39, 0.01, 29.59], [-0.0, 6.25, 31.35], [-12.55, 3.77, 31.58], [-15.97, 3.77, 31.58], [-14.26, 1.62, 31.81], [-12.13, 4.46, 56.46], [-12.13, 6.9, 54.46], [-14.27, 3.17, 54.53], [-12.13, 1.81, 53.05], [-14.27, 5.67, 52.94], [-12.13, 4.33, 51.49], [-14.27, 0.58, 51.5], [-14.26, 3.08, 49.27], [-12.12, 6.89, 49.27], [-14.26, 5.63, 47.02], [-12.12, 1.82, 47.02], [-14.26, 0.54, 45.57], [-12.12, 4.35, 45.57], [-14.26, 3.07, 44.11], [-12.12, 6.88, 44.11], [-12.12, 1.81, 41.86], [-14.26, 5.62, 41.86], [-12.11, 4.33, 39.71], [-14.26, 0.49, 39.73], [-12.13, 6.88, 38.14], [-14.26, 3.01, 38.23], [-12.15, 1.75, 36.73], [-14.26, 5.53, 36.73], [-12.1, 4.2, 34.79], [-16.41, 4.46, 56.46], [-16.41, 6.9, 54.46], [-1.43, 3.17, 54.53], [-16.41, 1.81, 53.05], [-1.43, 5.67, 52.94], [-16.41, 4.33, 51.49], [-1.43, 0.58, 51.5], [-1.43, 3.08, 49.27], [-16.4, 6.89, 49.27], [-1.43, 5.63, 47.02], [-16.4, 1.82, 47.02], [-1.43, 0.54, 45.57], [-16.4, 4.35, 45.57], [-1.43, 3.07, 44.11], [-16.4, 6.88, 44.11], [-16.4, 1.81, 41.86], [-1.43, 5.62, 41.86], [-16.41, 4.33, 39.71], [-1.45, 0.5, 39.68], [-16.39, 6.88, 38.14], [-1.43, 3.01, 38.19], [-16.37, 1.75, 36.73], [-1.4, 5.57, 36.73], [-16.42, 4.2, 34.79], [-3.57, 4.46, 56.46], [-3.57, 6.9, 54.46], [-5.71, 3.17, 54.53], [-3.57, 1.81, 53.05], [-5.71, 5.67, 52.94], [-3.57, 4.33, 51.49], [-5.71, 0.58, 51.5], [-5.71, 3.08, 49.27], [-3.57, 6.89, 49.27], [-5.71, 5.63, 47.02], [-3.57, 1.82, 47.02], [-5.71, 0.54, 45.57], [-3.57, 4.35, 45.57], [-5.71, 3.07, 44.11], [-3.57, 6.88, 44.11], [-3.57, 1.81, 41.86], [-5.71, 5.62, 41.86], [-3.6, 4.34, 39.64], [-5.71, 0.52, 39.63], [-3.57, 6.9, 38.07], [-5.71, 3.04, 38.09], [-3.53, 1.79, 36.62], [-5.71, 5.59, 36.56], [-3.42, 4.36, 34.64], [-7.85, 4.46, 56.46], [-7.85, 6.9, 54.46], [-9.99, 3.17, 54.53], [-7.85, 1.81, 53.05], [-9.99, 5.67, 52.94], [-7.85, 4.33, 51.49], [-9.99, 0.58, 51.5], [-9.98, 3.08, 49.27], [-7.85, 6.89, 49.27], [-9.98, 5.63, 47.02], [-7.85, 1.82, 47.02], [-9.98, 0.54, 45.57], [-7.85, 4.35, 45.57], [-9.98, 3.07, 44.11], [-7.85, 6.88, 44.11], [-7.85, 1.81, 41.86], [-9.98, 5.62, 41.86], [-7.82, 4.34, 39.64], [-9.96, 0.5, 39.68], [-7.84, 6.9, 38.07], [-9.98, 3.01, 38.19], [-7.88, 1.79, 36.62], [-10.01, 5.57, 36.73], [-7.99, 4.35, 34.64]], "relaxed_positions_A": [[-8.56, 5.47, 7.54], [-6.82, 7.57, 7.57], [-10.3, 7.57, 7.57], [-11.41, 2.43, 7.81], [-11.41, 6.14, 9.78], [-8.56, 1.05, 9.71], [-7.43, 3.79, 9.66], [-9.68, 3.79, 9.66], [-11.41, 2.62, 11.77], [-6.85, 0.0, 11.92], [-10.26, 0.0, 11.92], [-8.56, 5.18, 12.08], [-8.56, 1.36, 13.96], [-6.85, 3.81, 14.12], [-10.26, 3.81, 14.12], [-11.41, 6.45, 14.29], [-11.41, 2.35, 16.32], [-8.56, 4.9, 16.32], [-7.44, 7.63, 16.32], [-9.67, 7.63, 16.32], [-11.41, 6.45, 18.36], [-6.85, 3.81, 18.52], [-10.26, 3.81, 18.52], [-8.56, 1.36, 18.68], [-8.56, 5.18, 20.57], [-6.85, 7.63, 20.73], [-10.26, 7.63, 20.73], [-11.41, 2.64, 20.89], [-11.41, 6.16, 22.93], [-8.56, 1.09, 22.93], [-7.44, 3.81, 22.93], [-9.67, 3.81, 22.93], [-11.41, 2.64, 24.96], [-6.85, 0.0, 25.13], [-10.26, 0.0, 25.13], [-8.56, 5.18, 25.29], [-8.56, 1.36, 27.18], [-6.86, 3.82, 27.28], [-10.26, 3.82, 27.3], [-11.41, 6.45, 27.51], [-11.39, 2.37, 29.48], [-8.56, 4.86, 29.54], [-7.44, 7.61, 29.62], [-9.68, 7.63, 29.62], [-11.4, 6.28, 31.48], [-6.83, 3.76, 31.58], [-10.28, 3.78, 31.72], [-8.55, 1.63, 31.81], [-2.85, 5.47, 7.54], [-1.11, 7.57, 7.57], [-4.6, 7.57, 7.57], [-5.7, 2.43, 7.81], [-5.71, 6.14, 9.78], [-2.85, 1.05, 9.71], [-1.73, 3.79, 9.66], [-3.98, 3.79, 9.66], [-5.7, 2.62, 11.77], [-1.15, 0.0, 11.92], [-4.56, 0.0, 11.92], [-2.85, 5.18, 12.08], [-2.85, 1.36, 13.96], [-1.15, 3.81, 14.12], [-4.56, 3.81, 14.12], [-5.7, 6.45, 14.29], [-5.7, 2.35, 16.32], [-2.85, 4.9, 16.32], [-1.73, 7.63, 16.32], [-3.97, 7.63, 16.32], [-5.7, 6.45, 18.36], [-1.15, 3.81, 18.52], [-4.56, 3.81, 18.52], [-2.85, 1.36, 18.68], [-2.85, 5.18, 20.57], [-1.15, 7.63, 20.73], [-4.56, 7.63, 20.73], [-5.7, 2.64, 20.89], [-5.7, 6.16, 22.93], [-2.85, 1.09, 22.93], [-1.73, 3.81, 22.93], [-3.97, 3.81, 22.93], [-5.7, 2.64, 24.96], [-1.15, 0.0, 25.13], [-4.56, 0.0, 25.13], [-2.85, 5.18, 25.29], [-2.85, 1.36, 27.18], [-1.15, 3.82, 27.3], [-4.55, 3.82, 27.28], [-5.7, 6.44, 27.5], [-5.7, 2.34, 29.44], [-2.85, 4.86, 29.54], [-1.73, 7.63, 29.62], [-3.97, 7.61, 29.62], [-5.7, 6.25, 31.47], [-1.12, 3.78, 31.72], [-4.58, 3.76, 31.58], [-2.86, 1.63, 31.81], [-14.26, 5.47, 7.54], [-12.52, 7.57, 7.57], [-16.01, 7.57, 7.57], [-17.11, 2.43, 7.81], [-0.0, 6.14, 9.78], [-14.26, 1.05, 9.71], [-13.13, 3.79, 9.66], [-15.39, 3.79, 9.66], [-17.11, 2.62, 11.77], [-12.56, 0.0, 11.92], [-15.96, 0.0, 11.92], [-14.26, 5.18, 12.08], [-14.26, 1.36, 13.96], [-12.56, 3.81, 14.12], [-15.96, 3.81, 14.12], [0.0, 6.45, 14.29], [0.0, 2.35, 16.32], [-14.26, 4.9, 16.32], [-13.14, 7.63, 16.32], [-15.38, 7.63, 16.32], [0.0, 6.45, 18.36], [-12.56, 3.81, 18.52], [-15.96, 3.81, 18.52], [-14.26, 1.36, 18.68], [-14.26, 5.18, 20.57], [-12.56, 7.63, 20.73], [-15.96, 7.63, 20.73], [0.0, 2.64, 20.89], [0.0, 6.16, 22.93], [-14.26, 1.09, 22.93], [-13.14, 3.81, 22.93], [-15.38, 3.81, 22.93], [0.0, 2.64, 24.96], [-12.56, 0.0, 25.13], [-15.96, 0.0, 25.13], [-14.26, 5.18, 25.29], [-14.26, 1.37, 27.19], [-12.56, 3.82, 27.29], [-15.96, 3.82, 27.29], [-17.11, 6.45, 27.51], [-0.01, 2.37, 29.48], [-14.26, 4.89, 29.51], [-13.14, 0.02, 29.62], [-15.38, 0.02, 29.62], [-0.01, 6.28, 31.47], [-12.54, 3.81, 31.57], [-15.97, 3.81, 31.57], [-14.26, 1.67, 31.8], [-12.13, 4.45, 56.4], [-12.13, 6.89, 54.4], [-14.27, 3.16, 54.47], [-12.13, 1.8, 53.0], [-14.27, 5.66, 52.88], [-12.13, 4.32, 51.43], [-14.27, 0.58, 51.44], [-14.26, 3.07, 49.21], [-12.12, 6.88, 49.21], [-14.26, 5.62, 46.96], [-12.12, 1.81, 46.96], [-14.26, 0.53, 45.51], [-12.12, 4.34, 45.51], [-14.26, 3.06, 44.06], [-12.12, 6.87, 44.06], [-12.12, 1.8, 41.8], [-14.26, 5.61, 41.8], [-12.11, 4.32, 39.58], [-14.26, 0.48, 39.6], [-12.13, 6.87, 38.08], [-14.26, 2.99, 38.17], [-12.14, 1.73, 36.69], [-14.26, 5.54, 36.67], [-12.11, 4.17, 34.79], [-16.41, 4.45, 56.4], [-16.41, 6.89, 54.4], [-1.43, 3.16, 54.47], [-16.41, 1.8, 53.0], [-1.43, 5.66, 52.88], [-16.41, 4.32, 51.43], [-1.43, 0.58, 51.44], [-1.43, 3.07, 49.21], [-16.4, 6.88, 49.21], [-1.43, 5.62, 46.96], [-16.4, 1.81, 46.96], [-1.43, 0.53, 45.51], [-16.4, 4.34, 45.51], [-1.43, 3.06, 44.06], [-16.4, 6.87, 44.06], [-16.4, 1.8, 41.8], [-1.43, 5.61, 41.8], [-16.41, 4.32, 39.58], [-1.45, 0.5, 39.56], [-16.39, 6.87, 38.08], [-1.43, 3.0, 38.13], [-16.38, 1.73, 36.69], [-1.4, 5.58, 36.66], [-16.42, 4.17, 34.79], [-3.57, 4.45, 56.4], [-3.57, 6.89, 54.4], [-5.71, 3.16, 54.47], [-3.57, 1.8, 53.0], [-5.71, 5.66, 52.88], [-3.57, 4.32, 51.43], [-5.71, 0.58, 51.44], [-5.71, 3.07, 49.21], [-3.57, 6.88, 49.21], [-5.71, 5.62, 46.96], [-3.57, 1.81, 46.96], [-5.71, 0.53, 45.51], [-3.57, 4.34, 45.51], [-5.71, 3.06, 44.06], [-3.57, 6.87, 44.06], [-3.57, 1.8, 41.8], [-5.71, 5.61, 41.8], [-3.59, 4.34, 39.52], [-5.71, 0.52, 39.51], [-3.57, 6.9, 38.02], [-5.71, 3.02, 38.05], [-3.54, 1.77, 36.57], [-5.71, 5.58, 36.56], [-3.47, 4.32, 34.68], [-7.85, 4.45, 56.4], [-7.85, 6.89, 54.4], [-9.99, 3.16, 54.47], [-7.85, 1.8, 53.0], [-9.99, 5.66, 52.88], [-7.85, 4.32, 51.43], [-9.99, 0.58, 51.44], [-9.98, 3.07, 49.21], [-7.85, 6.88, 49.21], [-9.98, 5.62, 46.96], [-7.85, 1.81, 46.96], [-9.98, 0.53, 45.51], [-7.84, 4.34, 45.51], [-9.98, 3.06, 44.06], [-7.84, 6.87, 44.06], [-7.85, 1.8, 41.8], [-9.98, 5.61, 41.8], [-7.83, 4.34, 39.52], [-9.96, 0.5, 39.56], [-7.85, 6.9, 38.02], [-9.98, 3.0, 38.13], [-7.87, 1.77, 36.57], [-10.01, 5.58, 36.65], [-7.94, 4.32, 34.68]], "largest_force_eV_per_A": 0.026}, "notes_on_the_results": {"warnings": ["Alone, the slab of CaP has states deep in its gap, as a face that isn't fully reconstructed does. Its bare levels, the dipole and the work may therefore be far from a real surface's, and so may the line-up where the crystals hardly bond.", "In the slab of RbNdS₂, the elements' potentials have shifted from the bulk's by amounts that differ by 0.28 eV, and their mean places its edges.", "RbNdS₂'s bare levels, and so the dipole, are those of its partly filled plane, and may be far from a real surface's. So may the line-up, where the crystals hardly bond."]}, "run_times": ["structure search with the learned potential PET-MAD and D3 (240 atoms): 362 s on 16 vCPUs (AMD EPYC).", "r²SCAN+rVV10 potentials and edges of a bulk crystal in our DFT code, 2 runs (4 to 12 atoms): 6 s each on 16 vCPUs (AMD EPYC).", "HSE06 band edges of a bulk crystal in our DFT code (12 atoms): 13 s on 16 vCPUs (AMD EPYC).", "HSE06 band edges of a bulk crystal in our DFT code (4 atoms): 14 s on 16 vCPUs (AMD EPYC).", "r²SCAN+rVV10 relaxation of a slab in our DFT code, 3 runs (96 to 240 atoms): 110 to 890 s each on 16 vCPUs (AMD EPYC, Intel Xeon).", "r²SCAN+rVV10 single point of a slab in our DFT code (240 atoms): 427 s on 60 vCPUs (Intel Xeon).", "r²SCAN+rVV10 single point of a slab in our DFT code, 2 runs (96 to 144 atoms): 64 to 362 s each on 16 vCPUs (Intel Xeon)."]}